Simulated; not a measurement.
{"formula": "YCu4", "space_group": "I4/mmm", "property": "orbital make-up of the electronic states", "method": {"name": "r²SCAN, with Löwdin's projections of the states", "program": "our DFT code", "known_error": "In our tests on 61 crystals, our DFT code and VASP agreed within 0.05 eV on a centre and 1 point on a share nine times in ten, but another choice of orbitals often changes a share by 10 to 60% of itself, and typically moves a centre by 0.1 eV, or by 0.3 for an early metal's d and 0.7 for a metal's p."}, "notes": ["Our DFT code projects the states on free atoms' orbitals, made orthogonal by Löwdin's method, and our own script averages over energy, so counts and shares are approximate.", "A shell's centre is the mean energy of the middle 80% of its filled states, over all its element's atoms, and its marks are the means around their 10% and 90% points. Its count includes its share of the bonds, so a formally empty shell has one too.", "Energies are from the Fermi level, and states are counted down to −12 eV, or −17 for Y 4d. A shell may have gaps between its marks, so its centre is a mean and needn't be a level. Weight in a distant band can pull a mark far out, and the centre too.", "Densities of states are of both spins, and are converged to about 5%, except beside narrow peaks and in dips. Those at the Fermi level are averaged over about 0.1 eV, so beside a steep edge they take in its tail.", "The d shell of Y is wide enough to take in part of the neighbours' states, so its weight in the filled states and at the Fermi level can be too high."], "caution": "Some of these results are doubtful; see the notes after them.", "values": {"filled_shells": {"Y 4d": {"electrons_per_atom": 2.5, "centre_eV": -2.61, "lower_mark_eV": -5.1, "upper_mark_eV": -0.3}, "Cu 3d": {"electrons_per_atom": 9.8, "centre_eV": -3.03, "lower_mark_eV": -4.1, "upper_mark_eV": -2.0}}, "states_at_the_fermi_level_per_eV_per_atom": 0.4, "mean_states_per_eV_per_atom_in_ranges_from_the_fermi_level": {"−1.5 to 0 eV": 0.39, "−0.3 to 0 eV": 0.42, "0 to 0.3 eV": 0.43, "0 to 1.5 eV": 0.41}, "shares_at_the_fermi_level_percent": {"Y 4d": 39, "Cu 3d": 18, "the rest": 43}, "states_at_the_fermi_level_per_eV_per_atom_of_its_element": {"Y 4d": 0.79, "Cu 3d": 0.089}}, "structure": {"cell": {"a": 5.815, "c": 4.5}, "sites": [["Y", "2a", 0, 0, 0], ["Cu", "8j", 0.1973, 0.5, 0]], "relaxed_in": "r²SCAN", "starting_structure": "a guess, made by putting other elements into a known structure and scaling its cell"}, "ground_state": {"method": "r²SCAN", "program": "our DFT code", "energy_above_hull_meV_per_atom": 91, "magnetic_order": "none"}, "notes_on_the_results": {"notes": ["Within 1.5 eV of the Fermi level the density of states, per eV and atom and averaged over about 0.1 eV, is highest (0.52) at +0.60 eV. Within 1.5 eV of the Fermi level it is lowest (0.31) at the upper end of that range.", "The rest of the states lies in shells that aren't named, such as most elements' outer s, or in no orbital, as between the atoms. At the Fermi level it is so large that the named shells are a poor description. Most metals' empty p shells aren't projected on, so their neighbours' counts and shares take in part of that weight.", "The remaining notes are on the crystal's structure and ground state.", "The crystal's relaxation began in space group I4/m with 5 atoms in the primitive cell, and ended within 0.03 Å of the higher symmetry of space group I4/mmm."]}, "run_times": {"this_property": ["Our DFT code, r²SCAN single point with density of states (5 atoms, 10×10×10 k-mesh, 18×18×18 k-mesh for the density of states): 35 s on 4 vCPUs (AMD EPYC)."]}}